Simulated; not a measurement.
{"series": "Vacancies, alone or with a guest, diffusing along the coincidence interface of Al-terminated θ-CuAl2(001) with two sheets of graphene", "what_changes": "the moving element", "about": "These values are gathered from the members' own records, and the series may have further members that aren't given here. A pair of members is compared in the methods that have both. The methods disagree on it if two put it in opposite orders, each by more than any stated margin, and it's otherwise too close to tell if one is within that margin. Signs are counted likewise. A percentage is null where the mean size is within the margin. Agreement between methods doesn't show that they're right.", "quantities": [{"quantity": "migration barrier in the easiest direction, in eV"}, {"quantity": "segregation energy of the lowest state, in eV (negative where it's bound)", "methods_and_checks": ["r²SCAN+rVV10 forms and saddles in the DFT code, from a learned potential's search, with the other methods as single points on those structures, scaled to their own lattices. They're at 0 K, with one defect in a small periodic cell. Each migration barrier counts from the lowest state in its own cell, so an interface that binds the mover can have a higher one than the crystal and still carry more. A migration barrier leaves out the cost of forming the defect. Antisites weren't sought beside a guest, while one of the host's own defects stands for any small group that was found with that atom less or more. Guests weren't tried inside the liner or cap. This sort missed its lab check, of activation energies along wires' interfaces. Differences between liners or caps were off by 0.39 eV, or 128% of their measured size. Real liners and caps are often amorphous, and ours are crystals. "], "members": [{"member": "the Al vacancy", "note": "For the Al vacancy, at the interface: in RPBE+D4, the program warns that its dispersion energy in the cell without the defect may not compare with other structures'. For the Al vacancy, at the interface: in RPBE+D4, the program warns that its dispersion energy at its lowest form may not compare with other structures'. For the Al vacancy, at the interface: in RPBE+D4, the program warns that its dispersion energy at its highest point along [010] may not compare with other structures'.", "r²SCAN+rVV10": -0.46, "rev-vdW-DF2": -0.47, "RPBE+D4": -0.85}, {"member": "S in place of Al, with one Al vacancy", "note": "For S in place of Al, with one Al vacancy, at the interface: in RPBE+D4, the program warns that its dispersion energy in the cell without the defect may not compare with other structures'. For S in place of Al, with one Al vacancy, at the interface: in RPBE+D4, the program warns that its dispersion energy at its lowest form may not compare with other structures'. For S in place of Al, with one Al vacancy, at the interface: in RPBE+D4, the program warns that its dispersion energy at its highest point along [010] may not compare with other structures'.", "r²SCAN+rVV10": -1.53, "rev-vdW-DF2": -1.29, "RPBE+D4": -1.86}, {"member": "S in place of Cu, with one Cu vacancy", "note": "At the interface its lowest form is Al on Cu, Al on Cu and an empty site of Al. In the perfect crystal its lowest form is Al on Cu and an empty site of Cu. For S in place of Cu, with one Cu vacancy, at the interface: its lowest form has an atom on another element's site, and might come apart. Such forms weren't sought systematically, so other cells may have one that was missed. In r²SCAN+rVV10, at the relaxations' settings, it lies 0.53 eV under the lowest relaxed form with none, from which its barriers would be that much lower. Its routes don't pass that form, so its barriers assume equilibrium between the forms, and leaving it may take more. For S in place of Cu, with one Cu vacancy, at the interface: its route along [010] passes a form with an atom on another element's site, and such routes weren't sought systematically. For S in place of Cu, with one Cu vacancy, at the interface: in RPBE+D4, the program warns that its dispersion energy in the cell without the defect may not compare with other structures'. For S in place of Cu, with one Cu vacancy, at the interface: in RPBE+D4, the program warns that its dispersion energy at its lowest form may not compare with other structures'. For S in place of Cu, with one Cu vacancy, at the interface: in RPBE+D4, the program warns that its dispersion energy at its highest point along [010] may not compare with other structures'. For S in place of Cu, with one Cu vacancy, at the interface: its highest hop along [010] moves 5 atoms at once, by 9.6 Å in all, in a cell only 8.5 Å wide, so its barrier may depend on that width. For S in place of Cu, with one Cu vacancy, in the perfect crystal: its lowest form has an atom on another element's site, and might come apart. Such forms weren't sought systematically, so other cells may have one that was missed. In r²SCAN+rVV10, at the relaxations' settings, it lies 1.19 eV under the lowest relaxed form with none, from which its barriers would be that much lower. For S in place of Cu, with one Cu vacancy, in the perfect crystal: its route in any direction passes a form with an atom on another element's site, and such routes weren't sought systematically. At the interface a lone Cu vacancy's lowest form has antisites in r²SCAN+rVV10. Those weren't sought systematically beside the guest, so the pair may be only metastable, and its values don't compare with that vacancy's.", "r²SCAN+rVV10": -1.47, "rev-vdW-DF2": -1.19, "RPBE+D4": -1.71}, {"member": "Cl in place of Cu, with one Cu vacancy", "note": "At the interface its lowest form is Al on Cu and an empty site of Cu. In the perfect crystal its lowest form is Al on Cu and an empty site of Cu. For Cl in place of Cu, with one Cu vacancy, at the interface: its lowest form has an atom on another element's site, and might come apart. Such forms weren't sought systematically, so other cells may have one that was missed. In r²SCAN+rVV10, at the relaxations' settings, it lies 0.72 eV under the lowest relaxed form with none, from which its barriers would be that much lower. The relaxed hops of its routes don't pass that form, so its barriers assume equilibrium between the forms, and leaving it may take more. For Cl in place of Cu, with one Cu vacancy, at the interface: its route along [010] passes a form with an atom on another element's site, and such routes weren't sought systematically. For Cl in place of Cu, with one Cu vacancy, at the interface: in RPBE+D4, the program warns that its dispersion energy in the cell without the defect may not compare with other structures'. For Cl in place of Cu, with one Cu vacancy, at the interface: in RPBE+D4, the program warns that its dispersion energy at its lowest form may not compare with other structures'. For Cl in place of Cu, with one Cu vacancy, at the interface: in RPBE+D4, the program warns that its dispersion energy at its highest point along [010] may not compare with other structures'. For Cl in place of Cu, with one Cu vacancy, at the interface: its highest hop along [010] moves 4 atoms at once, by 7.4 Å in all, in a cell only 8.5 Å wide, so its barrier may depend on that width. For Cl in place of Cu, with one Cu vacancy, in the perfect crystal: its lowest form has an atom on another element's site, and might come apart. Such forms weren't sought systematically, so other cells may have one that was missed. The relaxed hops of its routes don't pass that form, so its barriers assume equilibrium between the forms, and leaving it may take more. For Cl in place of Cu, with one Cu vacancy, in the perfect crystal: its route in any direction passes a form with an atom on another element's site, and such routes weren't sought systematically. For Cl in place of Cu, with one Cu vacancy, in the perfect crystal: its highest hop in any direction moves 4 atoms at once, by 9.2 Å in all, in a cell only 9.6 Å wide, so its barrier may depend on that width. At the interface a lone Cu vacancy's lowest form has antisites in r²SCAN+rVV10. Those weren't sought systematically beside the guest, so the pair may be only metastable, and its values don't compare with that vacancy's.", "r²SCAN+rVV10": -2.28, "rev-vdW-DF2": -1.94, "RPBE+D4": -2.7}, {"member": "the Cu vacancy", "note": "At the interface its lowest form is Al on Cu and an empty site of Al, which in r²SCAN+rVV10 is 0.01 eV under the lowest listed one with no antisite. For the Cu vacancy, at the interface: in RPBE+D4, the program warns that its dispersion energy in the cell without the defect may not compare with other structures'. For the Cu vacancy, at the interface: in RPBE+D4, the program warns that its dispersion energy at its lowest form may not compare with other structures'. For the Cu vacancy, at the interface: in RPBE+D4, the program warns that its dispersion energy at its highest point along [010] may not compare with other structures'.", "r²SCAN+rVV10": 0.15, "rev-vdW-DF2": 0.13, "RPBE+D4": -0.11}], "agreement": {"margin": 0.05, "all methods": {"on_each_member's_sign": {"agree": 4, "disagree": 1}, "on_each_pair's_order": {"agree": 10, "disagree": 0}}, "rev-vdW-DF2 against r²SCAN+rVV10": {"on_each_member's_sign": {"agree": 5, "disagree": 0}, "on_each_pair's_order": {"agree": 10, "disagree": 0}, "mean_difference": 0.166, "mean_absolute_difference_as_percent_of_the_mean_size": 15.1, "mean_absolute_difference_in_changes_between_members_as_percent_of_their_mean_size": 17.0}, "RPBE+D4 against r²SCAN+rVV10": {"on_each_member's_sign": {"agree": 4, "disagree": 1}, "on_each_pair's_order": {"agree": 10, "disagree": 0}, "mean_difference": -0.328, "mean_absolute_difference_as_percent_of_the_mean_size": 27.8, "mean_absolute_difference_in_changes_between_members_as_percent_of_their_mean_size": 8.3}}}, {"quantity": "migration barrier in the easiest direction less the perfect crystal's, in eV"}, {"quantity": "activation energy of that mover's dilute flux in the easiest direction less the perfect crystal's, in eV (with the segregation energy counted)"}]}